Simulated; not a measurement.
{"formula": "Cd6Si6O17(OH)2", "space_group": "P-1", "property": "Bader charges", "method": {"name": "r²SCAN, with Bader's analysis of the density", "program": "our DFT code", "known_error": "In our tests on over 100 crystals, our DFT code's and VASP's mean charges of an element differed by 0.01 e in the median, and by about 0.3 e at most, in perchlorates, where our DFT code's match a calculation with all the electrons."}, "notes": ["Sites are numbered by element in the order of the structure's list, and are given only where an element's atoms differ by 0.05 e or more.", "A Bader charge is not an oxidation state: in a salt it's usually smaller, and in an alloy it also counts how the atoms share the space.", "Our own script averages the atoms' charges, and gives any maximum of the density on a bond between two like atoms of a non-metal or metalloid to those atoms.", "The remaining notes are on the crystal's structure and ground state.", "The gap in r²SCAN is typically 20 to 30% too narrow, by our tests."], "values": {"mean_charges_e": {"Cd": 1.39, "H": 0.59, "Si": 3.33, "O": -1.55}, "charges_of_unlike_sites_e": {"Cd1": 1.43, "Cd2": 1.4, "Cd3": 1.38, "Cd4": 1.39, "O1": -1.71, "O2": -1.54, "O3": -1.54, "O4": -1.51, "O5": -1.51, "O6": -1.21, "O7": -1.5, "O8": -1.7, "O9": -1.69, "O10": -1.69}, "mean_basin_volumes_Å3": {"Cd": 15.2, "H": 2.8, "Si": 2.8, "O": 16.2}}, "structure": {"cell": {"a": 7.072, "b": 7.253, "c": 8.527, "alpha": 102.31, "beta": 90, "gamma": 90}, "sites": [["Cd", "1a", 0, 0, 0], ["Cd", "1c", 0, 0.5, 0], ["Cd", "2i", 0.1466, 0.3439, 0.3628], ["Cd", "2i", 0.1528, 0.8411, 0.3726], ["H", "2i", 0.3441, 0.5491, 0.1886], ["Si", "2i", 0.2703, 0.2156, 0.7154], ["Si", "2i", 0.2728, 0.6393, 0.7173], ["Si", "2i", 0.4405, 0.0469, 0.1853], ["O", "1d", 0.5, 0, 0], ["O", "2i", 0.1291, 0.2106, 0.8613], ["O", "2i", 0.1287, 0.7175, 0.8615], ["O", "2i", 0.1638, 0.1377, 0.5445], ["O", "2i", 0.1663, 0.6354, 0.5474], ["O", "2i", 0.2098, 0.5558, 0.2104], ["O", "2i", 0.2151, 0.0511, 0.2086], ["O", "2i", 0.3464, 0.4284, 0.7212], ["O", "2i", 0.4727, 0.1068, 0.7221], ["O", "2i", 0.4761, 0.7495, 0.7261]], "relaxed_in": "r²SCAN", "starting_structure": "a guess, made by putting other elements into another crystal's structure, and relaxing or resizing it with learned potentials"}, "ground_state": {"method": "r²SCAN", "program": "our DFT code", "energy_above_hull_meV_per_atom": 1, "magnetic_order": "none"}, "run_times": {"this_property": ["Our DFT code, r²SCAN single point with Bader charges (33 atoms, 90 k-points): 17 s on 16 vCPUs (AMD EPYC)."]}}